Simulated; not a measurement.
{"formula": "NbIrS4", "space_group": "Pmn2_1", "property": "effective masses", "method": {"name": "r²SCAN+rVV10 without spin–orbit coupling or phonons, as the bare bands' conductivity masses, averaged over each edge's carriers at 300 K", "program": "The DFT code and BoltzTraP2 26.3.1"}, "notes": ["The layers lie in the ab plane.", "A carrier's mass is the harmonic mean over directions.", "The distance to the next band is the least at one k-point, among the states within 0.1 eV of the edge.", "Spin–orbit coupling on its heavy atoms can change the masses markedly.", "Coordinates of k are in the reciprocal axes of the conventional cell."], "caution": "Some of these results are doubtful; see the notes after them.", "structure": {"cell": {"a": 3.474, "b": 11.287, "c": 11.796}, "sites": [["Ir", "2a", 0, 0.0348, 0], ["Ir", "2a", 0, 0.2421, 0.496], ["Nb", "2a", 0, 0.5507, 1.0029], ["Nb", "2a", 0, 0.7575, 0.4954], ["S", "2a", 0, 0.0583, 0.3949], ["S", "2a", 0, 0.1867, 0.8596], ["S", "2a", 0, 0.3487, 0.1102], ["S", "2a", 0, 0.3921, 0.6385], ["S", "2a", 0, 0.5555, 0.3895], ["S", "2a", 0, 0.7003, 0.8656], ["S", "2a", 0, 0.8513, 0.1004], ["S", "2a", 0, 0.9093, 0.6308]], "relaxed_in": "r²SCAN+rVV10", "starting_structure": "a guess, made by putting other elements into another crystal's structure, and relaxing or resizing it with learned potentials"}, "values": {"electron_mass_mₑ": 1.2, "electron_masses_by_direction_mₑ": {"along a": 0.46, "along b": 5.0, "along c": 17}, "electron_mass_within_layers_mₑ": 0.85, "electron_density_of_states_mass_mₑ": 2.5, "effective_density_of_conduction_states_at_300_K_per_cm3": 9.7e+19, "conduction_bottom_at": "Γ", "distance_to_the_next_conduction_band_eV": 0.0, "hole_mass_mₑ": 1.9, "hole_masses_by_direction_mₑ": {"along b": 1.4, "along a": 1.5, "along c": 5.0}, "hole_mass_within_layers_mₑ": 1.4, "hole_density_of_states_mass_mₑ": 3.6, "effective_density_of_valence_states_at_300_K_per_cm3": 1.7e+20, "valence_top_at": "near k = (0.03, 0.5, 0.33)", "distance_to_the_next_valence_band_eV": 0.0}, "ground_state": {"method": "r²SCAN+rVV10", "program": "dft", "energy_above_hull_meV_per_atom": 0, "magnetic_order": "none"}, "notes_on_the_results": {"notes": ["The gap of these bands, 0.37 eV, is well under HSE06's with spin–orbit coupling, 0.85, so their edges may be other states than the real ones, or have other shapes.", "The remaining notes are on the crystal's structure and ground state.", "Learned potentials relaxed some other structures of this formula and put them higher, and DFT didn't calculate them, so one may still be lower.", "In r²SCAN+rVV10, a gap as narrow as this crystal's is often half the real one, or less."], "on_the_method": {"known_error": "These bands' gap is far from HSE06's, which our tests don't cover, and a light band's mass can then be off by a factor of two or more."}}, "run_times": {"this_property": ["r²SCAN+rVV10 single point with band energies, 7 runs (24 atoms, 48 k-points): from 20 s (bands at 1 k-point) to 2.2 min (bands at 320 k-points) on 16 vCPUs (AMD EPYC), summing to 7.5 min.", "BoltzTraP2, band interpolation and Boltzmann transport (24 atoms, 10 bands, 406 irreducible k-points): 11 s on 4 vCPUs (AMD EPYC).", "Together these used 2.0 vCPU-hours."]}}